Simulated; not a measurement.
{"material": "Fm-3m TaN(100) on P6₃/mmc LaSeF(0001)", "family": "metals on semiconductors and insulators", "design": {"substrate": "LaSeF", "film": "TaN Fm-3m", "fit": 1}, "method": "One abrupt interface between two stoichiometric slabs in vacuum, at 0 K, with the film strained to the substrate. Indices are on the axes of each space group's standard setting. Each crystal was relaxed beforehand in r²SCAN+rVV10 in VASP. The learned potential PET-MAD ranked its faces and endings, and with D3 chose the arrangement, and but for magnetic metals and some other magnets set the film's thinning and inner displacements and each slab's far face, which DFT holds as they are. r²SCAN+rVV10 in our DFT code (PAW, 480 eV, dipole correction) relaxed up to 6 Å on each side of the interface, and the same atoms of each slab alone, for up to three pairs of endings. The values are those of the pair with the highest work of separation less the cost of its two cuts, which is the potential's less what the bare slabs gain in DFT. Band edges are those of the unstrained bulk crystals in HSE06, plus any spin–orbit shift from r²SCAN in VASP, lined up by the atoms' potentials in each slab's middle, and followed to the interface along any field there.", "check_against_measurements": {"summary": "The barriers were compared with published measurements on 249 pairs, whatever face was measured and with a pair's two barriers related by its measured gap, and were 0.45 eV off for electrons and 0.53 for holes (root mean square), with the largest misses on wide gaps. Their differences between two substrates under one metal beat predicting none, though for electrons only narrowly without the gaps of over 5 eV, but those between two metals on one substrate didn't: they were 0.44 eV off against 0.38, though 70% of those measured at 0.2 eV or more had the right sign. The works were compared with those of 62 pairs, mostly from liquid drops on ceramics or glass and then raised by 28% (the median by which the solid metals' calculated surface energies exceed their liquids' measured surface tensions), and were 0.76 J/m² too high on average, most of all on nitrides, SiC and diamond, and their differences were worse than predicting none (1.04 against 0.54 J/m²). The dipole is unchecked. Where two metals' barriers were calculated to differ by 0.65 eV or more, the measured difference was typically a third of that, so a ranking of metals is the calculation's, and may not hold in real contacts. The 25 electron barriers that were calculated at 0.6 eV or less, with 1.5 eV or more for holes, were 0.5 eV too low on average. About a fifth of the library was added after this comparison: most of its magnets, ordered alloys and semimetals, every crystal of over 24 atoms, and those with Pr, Nd or a noble gas. Eleven electron barriers with those metals, seven of them Cr's, were then 0.77 eV off, or 0.43 without Cr on BN, which was 2.2 eV too low. Three more were stopped unfinished.", "properties": {"electron barrier": {"bar": "missed, with an error in a change of substrate of 0.63 eV, against a bar of 0.40 and 1.31 for predicting no change", "least_change_taken_as_resolved": "0.65 eV"}, "hole barrier": {"bar": "missed, with an error in a change of substrate of 0.80 eV, against a bar of 0.40 and 1.71 for predicting no change", "least_change_taken_as_resolved": "0.8 eV"}}, "failed": {"a barrier's change between two metals on one substrate": "an error of 0.44 eV, against a bar of 0.40 and 0.38 for predicting no change", "work of separation": "an error in a change of 1.04 J/m², against a bar of 0.45 and 0.54 for predicting no change"}}, "known_limit": "Against measurements of liquid metals on crystals with a gap, this method's works of separation did worse than predicting no change. They are those of ideal, clean faces, and can be many times the measured ones, above all on diamond, SiC and nitrides.", "warnings": ["Nothing tests how far the two crystals would react in time, or whether this interface could be grown. Other faces, endings or oxygen contents can give very different values."], "caution": "Some of these results are doubtful; see the notes after them.", "substrate": {"formula": "LaSeF", "space_group": "P6_3/mmc", "lattice_lengths_A": [4.205, 4.205, 8.193], "face": "(0001)", "cells_in_the_ending": 2, "outer_planes_before_relaxing": "Se, La₂F₂ at 2.0 Å", "on_the_relaxed_bare_face": "each element's outermost atom lies at a depth of 0.0 Å for Se, 1.3 Å for F and 1.6 Å for La", "hse06_gap_eV": 2.45, "r2scan_rvv10_gap_without_spin_orbit_coupling_eV": 2.08, "spin_orbit_coupling_included": true, "bare_ionisation_energy_eV": 7.1, "bare_electron_affinity_eV": 4.66}, "film": {"formula": "TaN", "space_group": "Fm-3m", "lattice_lengths_A": [4.389, 4.389, 4.389], "face": "(100)", "cells_in_the_ending": 1, "outer_planes_before_relaxing": "TaN, TaN at 2.2 Å", "on_the_relaxed_bare_face": "each element's outermost atom lies at a depth of 0.0 Å for N and 0.5 Å for Ta", "note": "The lattice lengths are the unstrained crystal's, and the bare levels the strained film's.", "bare_work_function_eV": 3.3}, "fit": "10 cells of TaN(100) on 6 of LaSeF(0001), with [001] along [11-20], in 91.9 Å² and 210 atoms; the film is strained by −0.4% and −4.2% in the plane and +1.4% along its normal", "values": {"electron_barrier_eV": -0.18, "hole_barrier_eV": 2.62, "work_of_separation_J_per_m2": 0.93, "shortest_distance_across_A": 2.68, "interface_dipole_eV": -1.18}, "standard_errors": {"electron_barrier_eV": 0.2, "hole_barrier_eV": 0.2, "interface_dipole_eV": 0.2}, "definitions": {"electron_barrier_eV": "The substrate's conduction edge less the Fermi level.", "hole_barrier_eV": "The Fermi level less the substrate's valence edge.", "work_of_separation_J_per_m2": "The energy to part the interface into two relaxed slabs, with the film still strained.", "shortest_distance_across_A": "The shortest distance between an atom of the substrate and one of the film.", "interface_dipole_eV": "How far joining raises the film's levels against the substrate's, from where a common vacuum level puts them.", "standard_errors": "Rough allowances for tied endings, a field in a slab, charge in r²SCAN's bands or a semimetal's gap on the k-mesh. They aren't statistical, and leave out the method's own error."}, "search": ["the learned potential PET-MAD, with D3's dispersion, relaxed 32 placings of 2 pairs of endings, and has a work of separation of 0.77 J/m² for this one", "LaSeF(0001) is made neutral by a partly filled outer plane, and ends, before relaxing and in 2 cells of its face, in Se, La₂F₂ at 2.0 Å", "TaN ends, before relaxing and in one cell of its face, in TaN, TaN at 2.2 Å"], "other_endings": ["in the same DFT with LaSeF ending in LaF, Se₂ at 2.0 Å, which ranks 0.09 J/m² behind: electron barrier 0.87 eV, hole barrier 1.58 eV, dipole +0.34 eV and work of separation 0.77 J/m², with a bare ionisation energy of 4.54 eV for LaSeF and Ta–F nearest across (its joined cell's furthest atom, of F, moved 1.37 Å; less sure, for a rearranged joined cell and the start of a reaction or of mixing)"], "bonding": "shortest distance across 2.68 Å (Ta–Se, the film's atom first); contacts within 1.17 times their covalent radii and 0.7 Å of both atoms' shortest: Ta–Se 6.5 per nm² at 2.68–3.27 Å, N–La 1.1 per nm² at 3.01 Å", "structure": {"cell_A": [[-8.411, 0.0, 0.0], [-2.103, -10.926, 0.0], [0.0, 0.0, 48.0]], "symbols": "Se La F La F Se Se La F La F Se Se La F La F Se Se La F La F Se Se La F La F Se Se La F La F Se Se La F La F Se Se La F La F Se Se La F La F Se Se La F La F Se Se La F La F Se Se La F La F Se Se La F La F Se Se La F La F Se Se La F La F Se Ta N Ta N Ta N Ta N Ta N Ta N Ta N Ta N Ta N Ta N Ta N Ta N Ta N Ta N Ta N Ta N Ta N Ta N Ta N Ta N Ta N Ta N Ta N Ta N Ta N Ta N Ta N Ta N Ta N Ta N Ta N Ta N Ta N Ta N Ta N Ta N Ta N Ta N Ta N Ta N Ta N Ta N Ta N Ta N Ta N Ta N Ta N Ta N Ta N Ta N Ta N Ta N Ta N Ta N Ta N Ta N Ta N Ta N Ta N Ta N", "substrate_atoms": 90, "positions_from_the_learned_potential_A": [[-4.08, -7.21, 6.89], [-6.21, -6.02, 8.48], [-8.68, -5.01, 8.18], [-8.51, -9.77, 8.92], [-2.0, -8.44, 8.81], [-4.28, -7.32, 10.79], [-8.35, -7.24, 10.75], [-8.41, -4.86, 12.82], [-6.31, -6.07, 12.82], [-2.1, -8.5, 12.82], [-8.41, -9.71, 12.82], [-4.21, -7.28, 14.87], [-8.41, -7.28, 14.87], [-6.31, -6.07, 16.91], [-8.41, -4.86, 16.91], [-8.41, -9.71, 16.91], [-2.1, -8.5, 16.91], [-4.21, -7.28, 18.96], [-8.41, -7.28, 18.96], [-8.41, -4.86, 21.01], [-6.31, -6.07, 21.01], [-2.1, -8.5, 21.01], [-8.41, -9.71, 21.01], [-4.2, -7.22, 23.16], [-8.47, -7.34, 23.17], [-6.41, -6.12, 25.02], [-8.32, -4.82, 25.08], [-8.38, -9.69, 25.27], [-2.32, -8.68, 25.5], [-8.6, -7.21, 27.03], [-10.38, -10.85, 6.89], [-4.11, -9.66, 8.48], [-6.58, -8.65, 8.18], [-4.3, -2.49, 8.92], [-6.21, -1.16, 8.81], [-0.07, -0.04, 10.79], [-6.24, -10.89, 10.75], [-6.31, -8.5, 12.82], [-4.21, -9.71, 12.82], [-6.31, -1.21, 12.82], [-4.21, -2.43, 12.82], [0.0, 0.0, 14.87], [-4.21, -0.0, 14.87], [-4.21, -9.71, 16.91], [-6.31, -8.5, 16.91], [-4.21, -2.43, 16.91], [-6.31, -1.21, 16.91], [0.0, 0.0, 18.96], [-4.21, -0.0, 18.96], [-6.31, -8.5, 21.01], [-4.21, -9.71, 21.01], [-6.31, -1.21, 21.01], [-4.21, -2.43, 21.01], [-10.41, -10.87, 23.1], [-4.33, -0.02, 23.13], [-4.29, -9.77, 24.86], [-6.24, -8.44, 25.31], [-4.1, -2.4, 25.22], [-6.45, -1.29, 25.58], [-3.89, -0.05, 27.01], [-6.18, -3.57, 6.89], [-8.32, -2.38, 8.48], [-2.37, -1.37, 8.18], [-2.2, -6.13, 8.92], [-4.11, -4.8, 8.81], [-6.38, -3.68, 10.79], [-2.04, -3.6, 10.75], [-2.1, -1.21, 12.82], [-8.41, -2.43, 12.82], [-4.21, -4.86, 12.82], [-2.1, -6.07, 12.82], [-6.31, -3.64, 14.87], [-2.1, -3.64, 14.87], [-8.41, -2.43, 16.91], [-2.1, -1.21, 16.91], [-2.1, -6.07, 16.91], [-4.21, -4.86, 16.91], [-6.31, -3.64, 18.96], [-2.1, -3.64, 18.96], [-2.1, -1.21, 21.01], [-8.41, -2.43, 21.01], [-4.21, -4.86, 21.01], [-2.1, -6.07, 21.01], [-6.21, -3.64, 23.15], [-2.17, -3.7, 23.11], [-8.42, -2.45, 24.85], [-1.98, -1.17, 24.94], [-2.1, -6.01, 25.21], [-4.39, -4.95, 25.66], [-1.81, -3.43, 26.99], [-7.6, -2.85, 40.73], [-1.29, -2.85, 41.11], [-1.29, -2.81, 38.79], [-7.6, -2.81, 38.52], [-7.61, -2.85, 36.26], [-1.3, -2.85, 36.53], [-1.3, -2.76, 34.29], [-7.61, -2.84, 33.96], [-7.64, -2.86, 31.71], [-1.3, -2.78, 32.04], [-1.35, -2.88, 29.61], [-7.63, -2.81, 29.36], [-9.7, -9.41, 40.73], [-3.39, -9.41, 41.11], [-3.4, -9.37, 38.79], [-9.71, -9.36, 38.52], [-9.71, -9.4, 36.26], [-3.4, -9.41, 36.53], [-3.4, -9.43, 34.28], [-9.71, -9.31, 33.96], [-9.71, -9.29, 31.72], [-3.41, -9.44, 32.0], [-3.39, -9.37, 29.78], [-9.7, -9.44, 29.41], [-5.5, -0.67, 40.73], [-7.6, -0.66, 41.11], [-7.6, -0.62, 38.79], [-5.5, -0.62, 38.52], [-5.5, -0.66, 36.26], [-7.61, -0.67, 36.53], [-7.62, -0.61, 34.28], [-5.51, -0.66, 33.95], [-5.49, -0.63, 31.74], [-7.61, -0.61, 31.98], [-7.66, -0.65, 29.79], [-5.57, -0.68, 29.49], [-3.39, -2.85, 40.73], [-5.5, -2.85, 41.11], [-5.5, -2.81, 38.79], [-3.4, -2.81, 38.52], [-3.4, -2.85, 36.26], [-5.5, -2.85, 36.53], [-5.51, -2.79, 34.29], [-3.41, -2.85, 33.97], [-3.39, -2.83, 31.73], [-5.51, -2.78, 32.0], [-5.54, -2.86, 29.79], [-3.47, -2.79, 29.5], [-7.6, -7.22, 40.73], [-9.7, -7.22, 41.11], [-9.71, -7.18, 38.79], [-7.6, -7.18, 38.52], [-7.61, -7.22, 36.26], [-9.71, -7.22, 36.53], [-9.71, -7.1, 34.28], [-7.6, -7.27, 34.0], [-7.61, -7.29, 31.8], [-9.7, -7.09, 32.0], [-9.64, -7.26, 29.67], [-7.52, -7.18, 29.67], [-5.5, -9.41, 40.73], [-7.6, -9.41, 41.11], [-7.6, -9.37, 38.79], [-5.5, -9.36, 38.52], [-5.5, -9.4, 36.26], [-7.61, -9.41, 36.53], [-7.61, -9.45, 34.29], [-5.51, -9.33, 33.97], [-5.51, -9.36, 31.75], [-7.62, -9.43, 32.04], [-7.6, -9.43, 29.77], [-5.5, -9.28, 29.49], [-1.29, -0.67, 40.73], [-3.39, -0.66, 41.11], [-3.4, -0.62, 38.79], [-1.3, -0.62, 38.52], [-1.3, -0.66, 36.26], [-3.4, -0.67, 36.53], [-3.4, -0.63, 34.28], [-1.3, -0.63, 33.93], [-1.32, -0.68, 31.69], [-3.41, -0.64, 32.01], [-3.44, -0.54, 29.64], [-1.33, -0.64, 29.4], [-5.5, -5.04, 40.73], [-7.6, -5.04, 41.11], [-7.6, -4.99, 38.79], [-5.5, -4.99, 38.52], [-5.5, -5.03, 36.26], [-7.61, -5.04, 36.53], [-7.6, -5.06, 34.28], [-5.5, -4.94, 33.94], [-5.49, -4.95, 31.73], [-7.6, -5.09, 32.02], [-7.58, -4.95, 29.78], [-5.5, -5.01, 29.37], [-3.39, -7.22, 40.73], [-5.5, -7.22, 41.11], [-5.5, -7.18, 38.79], [-3.4, -7.18, 38.52], [-3.4, -7.22, 36.26], [-5.5, -7.22, 36.53], [-5.49, -7.12, 34.28], [-3.4, -7.26, 33.94], [-3.37, -7.25, 31.72], [-5.49, -7.15, 32.02], [-5.43, -7.14, 29.82], [-3.34, -7.19, 29.37], [-1.29, -5.04, 40.73], [-3.39, -5.04, 41.11], [-3.4, -4.99, 38.79], [-1.3, -4.99, 38.52], [-1.3, -5.03, 36.26], [-3.4, -5.04, 36.53], [-3.4, -5.07, 34.28], [-1.3, -4.92, 33.97], [-1.29, -4.91, 31.75], [-3.39, -5.04, 32.01], [-3.41, -5.03, 29.78], [-1.28, -5.09, 29.55]], "relaxed_positions_A": [[-4.08, -7.21, 6.89], [-6.21, -6.02, 8.48], [-8.68, -5.01, 8.18], [-8.51, -9.77, 8.92], [-2.0, -8.44, 8.81], [-4.28, -7.32, 10.79], [-8.35, -7.24, 10.75], [-8.41, -4.86, 12.82], [-6.31, -6.07, 12.82], [-2.1, -8.5, 12.82], [-8.41, -9.71, 12.82], [-4.21, -7.28, 14.87], [-8.41, -7.28, 14.87], [-6.31, -6.07, 16.91], [-8.41, -4.86, 16.91], [-8.41, -9.71, 16.91], [-2.1, -8.5, 16.91], [-4.21, -7.28, 18.96], [-8.41, -7.28, 18.96], [-8.41, -4.86, 21.01], [-6.31, -6.07, 21.01], [-2.1, -8.5, 21.01], [-8.41, -9.71, 21.01], [-4.21, -7.28, 23.08], [-8.42, -7.34, 23.08], [-6.3, -6.11, 25.1], [-8.23, -4.78, 24.99], [-8.45, -9.67, 25.52], [-2.29, -8.61, 25.5], [-8.48, -7.0, 26.86], [-10.38, -10.85, 6.89], [-4.11, -9.66, 8.48], [-6.58, -8.65, 8.18], [-4.3, -2.49, 8.92], [-6.21, -1.16, 8.81], [-0.07, -0.04, 10.79], [-6.24, -10.89, 10.75], [-6.31, -8.5, 12.82], [-4.21, -9.71, 12.82], [-6.31, -1.21, 12.82], [-4.21, -2.43, 12.82], [0.0, 0.0, 14.87], [-4.21, 0.0, 14.87], [-4.21, -9.71, 16.91], [-6.31, -8.5, 16.91], [-4.21, -2.43, 16.91], [-6.31, -1.21, 16.91], [0.0, 0.0, 18.96], [-4.21, 0.0, 18.96], [-6.31, -8.5, 21.01], [-4.21, -9.71, 21.01], [-6.31, -1.21, 21.01], [-4.21, -2.43, 21.01], [-10.44, -10.9, 23.15], [-4.27, -0.04, 23.11], [-4.29, -9.72, 24.93], [-6.31, -8.48, 25.18], [-4.15, -2.41, 25.13], [-6.48, -1.36, 25.62], [-4.01, -0.0, 26.95], [-6.18, -3.57, 6.89], [-8.32, -2.38, 8.48], [-2.37, -1.37, 8.18], [-2.2, -6.13, 8.92], [-4.11, -4.8, 8.81], [-6.38, -3.68, 10.79], [-2.04, -3.6, 10.75], [-2.1, -1.21, 12.82], [-8.41, -2.43, 12.82], [-4.21, -4.86, 12.82], [-2.1, -6.07, 12.82], [-6.31, -3.64, 14.87], [-2.1, -3.64, 14.87], [-8.41, -2.43, 16.91], [-2.1, -1.21, 16.91], [-2.1, -6.07, 16.91], [-4.21, -4.86, 16.91], [-6.31, -3.64, 18.96], [-2.1, -3.64, 18.96], [-2.1, -1.21, 21.01], [-8.41, -2.43, 21.01], [-4.21, -4.86, 21.01], [-2.1, -6.07, 21.01], [-6.24, -3.59, 23.08], [-2.12, -3.63, 23.03], [-8.45, -2.48, 24.99], [-1.97, -1.17, 25.22], [-2.08, -6.08, 24.97], [-4.3, -4.88, 25.28], [-2.03, -3.82, 26.84], [-7.3, -3.17, 40.54], [-0.99, -3.17, 40.92], [-0.99, -3.13, 38.61], [-7.3, -3.13, 38.33], [-7.3, -3.17, 36.07], [-0.99, -3.17, 36.35], [-0.97, -3.1, 34.11], [-7.27, -3.17, 33.6], [-7.42, -3.18, 31.36], [-0.98, -3.05, 32.08], [-1.02, -3.21, 29.28], [-7.31, -3.12, 29.04], [-9.4, -9.72, 40.54], [-3.09, -9.72, 40.92], [-3.09, -9.68, 38.61], [-9.4, -9.68, 38.33], [-9.4, -9.72, 36.07], [-3.1, -9.73, 36.35], [-3.11, -9.61, 34.07], [-9.43, -9.73, 33.71], [-9.35, -9.73, 31.43], [-3.14, -9.73, 31.57], [-2.94, -9.71, 29.35], [-9.38, -9.86, 28.38], [-5.19, -0.98, 40.54], [-7.29, -0.98, 40.92], [-7.3, -0.94, 38.61], [-5.2, -0.94, 38.33], [-5.2, -0.98, 36.07], [-7.3, -0.99, 36.35], [-7.31, -1.04, 34.06], [-5.2, -0.99, 33.71], [-5.22, -0.75, 31.45], [-7.3, -1.01, 31.65], [-7.33, -0.84, 29.32], [-5.23, -1.13, 29.4], [-3.09, -3.17, 40.54], [-5.19, -3.17, 40.92], [-5.19, -3.13, 38.61], [-3.09, -3.13, 38.33], [-3.1, -3.17, 36.07], [-5.2, -3.17, 36.35], [-5.22, -3.14, 34.1], [-3.11, -3.21, 33.75], [-2.98, -3.14, 31.42], [-5.2, -3.12, 31.5], [-5.23, -3.39, 29.33], [-3.18, -3.11, 29.3], [-7.3, -7.54, 40.54], [-9.4, -7.54, 40.92], [-9.4, -7.5, 38.61], [-7.3, -7.5, 38.33], [-7.3, -7.54, 36.07], [-9.4, -7.54, 36.35], [-9.46, -7.54, 34.08], [-7.3, -7.49, 33.77], [-7.31, -7.72, 31.46], [-9.38, -7.46, 31.56], [-9.36, -7.73, 29.28], [-7.22, -7.52, 29.35], [-5.19, -9.72, 40.54], [-7.29, -9.72, 40.92], [-7.3, -9.68, 38.61], [-5.2, -9.68, 38.33], [-5.2, -9.72, 36.07], [-7.3, -9.73, 36.35], [-7.32, -9.72, 34.15], [-5.21, -9.73, 33.75], [-5.33, -9.75, 31.4], [-7.34, -9.7, 32.13], [-7.3, -9.76, 29.2], [-5.1, -9.58, 29.31], [-0.99, -0.98, 40.54], [-3.09, -0.98, 40.92], [-3.09, -0.94, 38.61], [-0.99, -0.94, 38.33], [-0.99, -0.98, 36.07], [-3.1, -0.99, 36.35], [-3.09, -1.01, 34.09], [-1.0, -0.89, 33.69], [-0.99, -1.04, 31.36], [-3.12, -1.01, 31.7], [-3.09, -0.86, 29.4], [-1.02, -0.96, 28.98], [-5.19, -5.35, 40.54], [-7.29, -5.35, 40.92], [-7.3, -5.31, 38.61], [-5.2, -5.31, 38.33], [-5.2, -5.35, 36.07], [-7.3, -5.36, 36.35], [-7.3, -5.28, 34.09], [-5.2, -5.33, 33.67], [-5.2, -5.32, 31.37], [-7.3, -5.42, 31.63], [-7.16, -5.36, 29.36], [-5.24, -5.37, 28.41], [-3.09, -7.54, 40.54], [-5.19, -7.54, 40.92], [-5.19, -7.5, 38.61], [-3.09, -7.5, 38.33], [-3.1, -7.54, 36.07], [-5.2, -7.54, 36.35], [-5.14, -7.53, 34.06], [-3.09, -7.54, 33.43], [-3.04, -7.54, 31.28], [-5.18, -7.55, 31.58], [-5.11, -7.34, 29.3], [-3.03, -7.53, 28.94], [-0.99, -5.35, 40.54], [-3.09, -5.35, 40.92], [-3.09, -5.31, 38.61], [-0.99, -5.31, 38.33], [-0.99, -5.35, 36.07], [-3.1, -5.36, 36.35], [-3.1, -5.47, 34.07], [-0.99, -5.34, 33.75], [-0.98, -5.11, 31.46], [-3.08, -5.34, 31.6], [-3.2, -5.35, 29.29], [-0.98, -5.45, 29.43]], "largest_force_eV_per_A": 0.366}, "notes_on_the_results": {"warnings": ["LaSeF's bare levels, and so the dipole, are those of its partly filled plane, and may be far from a real surface's. So may the line-up, where the crystals hardly bond.", "The Fermi level has reached r²SCAN's own conduction band, whose carriers hold it back, so the barriers are less sure. The edges are read just behind the relaxed atoms.", "A negative barrier's size isn't reliable, since the edges were corrected after the charge had settled, and the k-mesh misses the band's extremum. It means that there is little or no barrier, and that the other is about the gap.", "The joined cell has rearranged, moving an atom of N in TaN by 1.2 Å, and another search could end elsewhere.", "Relaxation hadn't settled in the joined cell (0.37 eV/Å)."]}, "run_times": ["structure search with the learned potential PET-MAD and D3 (210 atoms): 358 s on 16 vCPUs (AMD EPYC).", "r²SCAN+rVV10 potentials and edges of a bulk crystal in our DFT code (6 atoms): 6 s on 16 vCPUs (AMD EPYC).", "HSE06 band edges of a bulk crystal in our DFT code (6 atoms): 10 s on 16 vCPUs (AMD EPYC).", "r²SCAN+rVV10 relaxation of a slab in our DFT code, 9 runs (90 to 210 atoms): 122 to 3,783 s each on 16 vCPUs (Intel Xeon).", "r²SCAN+rVV10 single point of a slab in our DFT code, 2 runs (210 atoms): 514 to 574 s each on 60 vCPUs (Intel Xeon).", "r²SCAN+rVV10 single point of a slab in our DFT code, 3 runs (90 to 120 atoms): 297 to 322 s each on 16 vCPUs (Intel Xeon)."]}